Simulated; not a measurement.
{"property": "segregation of a dopant, solute or vacancy to a planar fault", "host": "GaAs", "host_structure": "zinc-blende", "fault": "intrinsic stacking fault on (1 1 1)", "guest": "Sb on a site of As, neutral", "series": ["Guests on sites of As at the intrinsic stacking fault on (1 1 1) in zinc-blende GaAs"], "definition": "A segregation energy is that of the cell with the guest at a site, less that with it at the reference, 12.7 Å from the fault's middle. A negative one means that the fault binds the guest. The record is for this charge alone, which needn't be the stable one.", "method": "r²SCAN in VASP 6.6.1, with plane waves and PAW, in a fixed periodic cell of 192 sites, in which the faults lie 26 Å apart and the guest 13.9 Å from its images. The learned potential PET-MAD, which knows no charge, relaxed 20 starts, with the guest or its neighbours pushed off each site. r²SCAN relaxed every atom, from each ideal site, shaken and without symmetry. It took the PAW files As, Ga and Sb_GW, and our own optimiser moved the atoms. Any Bader charges are critic2's, on VASP's grid, and any moments are within the PAW spheres. The plane waves had a cutoff of 350 eV, with Gaussian smearing of 0.01 eV, and energies are taken to zero width. The k-mesh was 2×2×1, shifted off Γ. Each final structure was run with and without spin, unless it had closed shells and a gap of over 0.4 eV, and the lower state kept. HSE06 and PBEsol repeated the main sites as single points on r²SCAN's structures, at 350 and 350 eV. The structures were scaled by 1.002 for PBEsol, which brings the pure host to that functional's own volume. HSE06 began from r²SCAN's spin, at the one k-point (¼, ¼, ¼) and with a coarser grid for the orbitals, and its energies add r²SCAN's change from those to its own mesh and grid. There is no spin–orbit coupling, and no vibration or temperature. Neighbours are listed out to 3.00 Å, or to 1.22 times the nearest one's distance if that is more. The clean fault's and the perfect crystal's values are from smaller cells, with their own meshes and cutoffs.", "known_errors": "No segregation energy has been checked against a measurement. Wider or longer cells moved ten guests' energies by 0.003 eV (3%) on average, and at most by 0.019. A search with about three times the starts, and harder shakes, changed one of 32 cases drawn at random by over 0.01 eV: an interstitial H, by 0.08. None of those guests had a lone pair. Any checks and tests that are quoted were made in another program, our DFT code, on like cells. On 33 cases in semiconductors, the two programs' segregation energies differed on average by 0.005 eV (2%) in r²SCAN and 0.004 (2%) in HSE06, and at most by 0.04 of 1.5 eV.", "segregation_energy_on_the_site_nearest_the_fault's_middle_eV": {"r2SCAN": -0.027, "HSE06": -0.023, "PBEsol": -0.025}, "agreement": "The methods agree on the sign. They span 0.004, or 16% of their mean size.", "sites": [{"height_ang": -0.41, "segregation_energy_eV": {"r2SCAN": -0.027, "HSE06": -0.023, "PBEsol": -0.025}, "r2SCAN": {"without_the_guest": {"stacking": "hexagonal", "neighbours_ang": "3 Ga at 2.459, 1 Ga at 2.467"}, "neighbours_ang": "3 Ga at 2.592, 1 Ga at 2.600", "move_off_the_site_ang": 0.01, "bader_charge_e": -0.4, "gap_on_a_mesh_that_misses_the_band_edges_eV": 1.68}}, {"height_ang": 2.88, "segregation_energy_eV": {"r2SCAN": -0.019, "HSE06": -0.016, "PBEsol": -0.016}, "r2SCAN": {"without_the_guest": {"stacking": "hexagonal", "neighbours_ang": "3 Ga at 2.457, 1 Ga at 2.467"}, "neighbours_ang": "3 Ga at 2.589, 1 Ga at 2.599", "move_off_the_site_ang": 0.0, "bader_charge_e": -0.4, "gap_on_a_mesh_that_misses_the_band_edges_eV": 1.69}}, {"height_ang": -3.7, "segregation_energy_eV": {"r2SCAN": -0.007}, "r2SCAN": {"without_the_guest": {"stacking": "cubic", "neighbours_ang": "4 Ga at 2.457"}, "neighbours_ang": "4 Ga at 2.590", "move_off_the_site_ang": 0.01, "bader_charge_e": -0.4, "gap_on_a_mesh_that_misses_the_band_edges_eV": 1.68}}, {"height_ang": -10.25, "segregation_energy_eV": {"r2SCAN": 0.0}, "r2SCAN": {"without_the_guest": {"stacking": "cubic", "neighbours_ang": "4 Ga at 2.456"}, "neighbours_ang": "4 Ga at 2.588", "move_off_the_site_ang": 0.0, "bader_charge_e": -0.4, "gap_on_a_mesh_that_misses_the_band_edges_eV": 1.7}}, {"height_ang": 12.7, "role": "the reference", "stands_at_eV": 0.0, "r2SCAN": {"without_the_guest": {"stacking": "cubic", "neighbours_ang": "4 Ga at 2.456"}, "neighbours_ang": "4 Ga at 2.588", "move_off_the_site_ang": 0.0, "bader_charge_e": -0.4, "gap_on_a_mesh_that_misses_the_band_edges_eV": 1.71}}], "change_in_the_fault's_energy_for_each_percent_of_those_sites_mJ_per_m2": {"about": "It's an estimate for dilute guests spread at random, with no segregation. One part sums the energies on the 3 atomic planes of As nearest the fault, and is uncertain by about 0.2, from the reference alone. The other is from the fault's own stress, as each per cent changes the lattice by +0.082%, taken as alike along all axes.", "r2SCAN": -0.1, "its_parts": {"from_the_sites": -0.6, "from_the_lattice": 0.5}}, "relaxation_volume_at_the_reference_from_the_cell's_pressure_r2SCAN_ang3": 11.2, "clean_fault_r2SCAN": {"energy_mJ_per_m2": 51.6, "expansion_along_the_normal_ang": 0.034, "volume_for_each_site_ang3": 22.84}, "perfect_crystal_r2SCAN": {"space_group": "F-43m (216)", "unstrained_cell_to_which_the_indices_refer": {"a_ang": 5.672, "b_ang": 5.672, "c_ang": 5.672, "alpha": 90.0, "beta": 90.0, "gamma": 90.0}, "bulk_modulus_at_fixed_shape_and_sites_GPa": 74, "unstrained_gap_on_its_own_denser_mesh_eV": 0.98}, "structures_r2SCAN": {"about": "The atoms are those nearest the guest, in Å from it, with z along the fault's normal.", "cell_ang": [[12.032, -6.947, 0.0], [0.0, 13.893, 0.0], [0.0, 0.0, 26.231]], "at_a_height_of_-0.41_ang": ["Sb 0.000 0.000 0.000", "Ga 2.111 1.220 0.877", "Ga -0.001 -2.439 0.877", "Ga -2.114 1.220 0.877", "Ga 0.001 0.000 -2.600", "As 4.048 0.004 0.007", "As -2.022 -3.507 0.008", "As 2.020 -3.507 0.008", "As 2.027 3.505 0.008", "As -4.049 0.004 0.008", "As -2.029 3.504 0.008", "As 2.024 1.169 -3.323", "As 0.000 -2.337 -3.323", "As -2.024 1.169 -3.323", "As 0.000 -2.338 3.332", "As 2.025 1.170 3.332", "As -2.026 1.170 3.331", "Ga 0.000 0.001 4.105"], "at_the_reference": ["Sb 0.000 0.000 0.000", "Ga -2.112 -1.219 0.865", "Ga 0.001 2.439 0.865", "Ga 2.113 -1.219 0.865", "Ga 0.002 0.001 -2.590", "As 2.026 -3.504 0.001", "As -2.021 3.506 0.001", "As 2.022 3.506 0.002", "As 4.048 -0.003 0.002", "As -2.026 -3.504 0.001", "As -4.048 -0.003 0.001", "As -2.023 1.169 -3.309", "As -2.026 -1.170 3.309", "As 2.026 1.169 -3.309", "As 0.001 -2.337 -3.309", "As 0.001 2.340 3.309", "As 2.027 -1.170 3.309"]}, "run_times": ["r²SCAN relaxation of the perfect crystal, in VASP (2 atoms): 119 s on 16 vCPUs (AMD EPYC).", "r²SCAN relaxation of a fault, with single points of it and of the perfect crystal, in VASP (16 atoms): 490 s on 32 vCPUs (AMD EPYC).", "a search of a guest's sites and forms on the learned potential PET-MAD (192 atoms): 81 s on 16 vCPUs (AMD EPYC).", "r²SCAN runs of the wide cell without a guest, in VASP, 2 runs (192 atoms): 529 to 1,644 s each on 32 vCPUs (AMD EPYC).", "r²SCAN relaxation and single point of a guest at one site, in VASP, 5 runs (192 atoms): 1,392 to 2,202 s each on 32 vCPUs (AMD EPYC).", "HSE06 single points on r²SCAN's structures, in VASP, 3 runs (192 atoms): 2,053 to 4,316 s each on 32 vCPUs (AMD EPYC, Intel Xeon).", "PBEsol search for the perfect crystal's volume, in VASP (2 atoms): 22 s on 16 vCPUs (Intel Xeon).", "PBEsol single points on r²SCAN's structures, in VASP, 3 runs (192 atoms): 293 to 539 s each on 32 vCPUs (AMD EPYC)."]}